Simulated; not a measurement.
{"series": "Core-level shifts of the host's atoms around a guest on a site of S next to Re on a site of Mo in bulk 2H-MoS₂", "what_changes": "the guest and the charge, and with them at times the shape or the kind of site", "about": "These values are gathered from the members' own records, and the series may have further members that aren't given here. A pair of members is compared in the methods that have both. The methods disagree on it if two put it in opposite orders, each by more than any stated margin, and it's otherwise too close to tell if one is within that margin. Signs are counted likewise. A percentage is null where the mean size is within the margin. Agreement between methods doesn't show that they're right.", "quantities": [{"quantity": "the Mo 3d shift of the defect's own Mo, or else of the one whose bonds it changes most, or if our count of bonds finds none, of the one within 5.5 Å that has the largest initial-state shift, against its own site in the perfect crystal (or, if it's on none, the mean of the sites), in eV", "methods_and_checks": ["Each is a ΔSCF shift in VASP, with a whole core hole, on r²SCAN's structure in a cell of 120 sites, and is positive for a higher binding energy. A small v is a vacancy. This method missed its lab check: r²SCAN's shifts of hosts' atoms were a mean 56% off those measured for the same bonds at surfaces, at interfaces and in films, mostly too large at charged defects and too small at neutral ones, and its shifts of guests were 89% off. That of Si–H in silicon had the wrong sign, and no metal's line was checked. In our test on one pair of gas molecules, the frozen core of this PAW file for Mo made the Mo 3d shift 7% larger than all-electron ΔSCF's in PySCF."], "members": [{"member": "C_S–Re_Mo(+1)", "note": "The Mo is on or near a site of its own, 2.0 Å from the nearest part of the defect, and has 1 C at 2.01 Å and 5 S at 2.41 to 2.44 Å.", "r²SCAN": 0.3, "HSE06": 0.36, "PBEsol": 0.28}, {"member": "C_S–Re_Mo(-1)", "note": "The Mo is on or near a site of its own, 2.1 Å from the nearest part of the defect, and has 1 C at 2.05 Å and 5 S at 2.41 to 2.42 Å.", "r²SCAN": -0.57, "PBEsol": -0.55}, {"member": "Cl_S–Re_Mo(0)", "note": "The Mo is on or near a site of its own, 2.5 Å from the nearest part of the defect, and has 5 S at 2.39 to 2.41 Å and 1 Cl at 2.49 Å.", "r²SCAN": 0.05, "PBEsol": 0.07}, {"member": "F_S–Re_Mo(0)", "note": "The Mo is on or near a site of its own, 2.1 Å from the nearest part of the defect, and has 1 F at 2.14 Å and 5 S at 2.39 to 2.41 Å.", "r²SCAN": 0.21, "PBEsol": 0.21}, {"member": "N_S–Re_Mo(0)", "note": "The Mo is on or near a site of its own, 2.0 Å from the nearest part of the defect, and has 1 N at 2.03 Å and 5 S at 2.41 to 2.42 Å.", "r²SCAN": 0.11, "PBEsol": 0.1}], "agreement": {"margin": 0.1, "all methods": {"on_each_member's_sign": {"agree": 3, "disagree": 0, "too_close_to_tell": 2}, "on_each_pair's_order": {"agree": 7, "disagree": 0, "too_close_to_tell": 3}}, "PBEsol against r²SCAN": {"on_each_member's_sign": {"agree": 3, "disagree": 0, "too_close_to_tell": 2}, "on_each_pair's_order": {"agree": 7, "disagree": 0, "too_close_to_tell": 3}, "mean_difference": 0.002, "mean_absolute_difference_as_percent_of_the_mean_size": 5.6, "mean_absolute_difference_in_changes_between_members_as_percent_of_their_mean_size": 5.8}}}]}